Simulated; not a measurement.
{"property": "local vibrational modes of a defect", "host": "monoclinic HfO₂", "formula": "HfO2", "defect": "Si on a site of Hf paired with Ti on a site of Hf", "symbol": "Si_Hf–Ti_Hf", "charge": "0", "space_group_of_the_host": "P2_1/c", "series": ["Local modes of Si on a site of Hf paired with another defect, in monoclinic HfO₂", "Local modes of Si_Hf–Ti_Hf in monoclinic HfO₂, by charge", "Local modes of Si_Hf–Ti_Hf(0) across hosts"], "method": "Every value is calculated by DFT, and not measured, in the plane-wave PAW program VASP 6.6.1, and is in the meta-GGA r²SCAN unless it's under another method's name. The cell has 96 sites, on the lattice of r²SCAN in our DFT code, with one mean-value k-point, a cutoff of 500 eV and the PAW files Hf_sv_GW, O_GW_new, Si and Ti_sv_GW. Each run began with a rough one in PBEsol. The form and spin that it starts from were the lowest at this charge in HSE06, in a search of many sites, shapes and spins in our DFT code, on an earlier build, in which this charge is stable for some Fermi levels. That leaves out states whose carrier spreads into the host's bands. Such a search misses a lower form in about 4% of cases. r²SCAN relaxed that start, and moved the light atom (Si#1) by ±0.02 Å along three axes. The other force constants began as the perfect supercell's in r²SCAN, with guessed springs for new bonds. Those that a local mode needs were then calculated, by further moves along it, until at least 95% of it lay along calculated moves. That analysis is by our own code. To compare methods, the screened hybrid HSE06 and the GGAs PBEsol and RPBE were each set to relax the defect in that cell, and to move it there along the highest of those modes, up to three (only the highest of a degenerate set), allowing for a small change in their shape. All keep that one lattice. Each method's own would change its values. There is no dispersion term, spin–orbit coupling, temperature or zero-point expansion of the lattice.", "lab_check": "For modes of heavier atoms, r²SCAN passed a check against 45 measured lines in semiconductors, with none in an oxide. It found no mode for one. Its harmonic values of the rest were 2.0% off on average and 9% at worst, and its changes between defects in one host were 8% off, with the right sign in 269 of the 270 that were over 3%. HSE06 was about 2% off, and PBEsol and RPBE 3 to 4% too low. Over both H and heavier atoms, 45 isotope shifts were 4.6% off. Most of the measured lines were read in abstracts, reviews and tables, and no mode in a gap of the host's bands was among them.", "known_error": "In 95 defects in oxides, nitrides and other crystals with wide gaps, a cell of about twice this size changed local modes by 0.5% on average and 2.6% at most, but for one that relaxed otherwise. A 2×2×2 k-mesh changed those of about 120 defects by 0.2% on average and 3% at most. Harder PAW files at 950 eV changed 115 defects' modes by 0.5% on average and 7% at most. Moving every atom changed three defects' by at most 0.2%. A mode near a band's edge can count as local in one cell and not in another, and one can be missed if it's weakly localised, above all in a gap, or if it lies mostly on a displaced neighbour. Under 1,000 cm⁻¹ HSE06's values, which come from its forces, are now and then rough. ", "definitions": "A local mode here lies outside the perfect crystal's phonon bands (over 1% above their top, or in a gap and 2.5% clear of them), and has at least 30% of its kinetic energy on the light atoms and their neighbours. The defect's other atoms may have modes of their own, which are given apart, and only where they were calculated and lie over 2% above the bands. The point group is that of the atoms within about 3 Å of the defect, to 0.05 Å. Modes that it makes degenerate are given as one, at their mean, since the cell's shape and its k-points can split them, and can lower the point group too. Wavenumbers are harmonic unless they're called anharmonic, and are for each element's commonest isotope. Whether a mode shows in infrared absorption or Raman scattering isn't calculated. A light atom's force constants and own wavenumbers are with every other atom held, along its three principal axes, and aren't lines of a spectrum. Its quartiles are those of the wavenumbers among which its kinetic energy along that axis is shared once all atoms move. Inside the host's bands these are rough, since they rest mostly on the perfect crystal's force constants, and are no sharp lines. A small v is a vacancy.", "structure_in_r²SCAN": {"shape": "One Ti lies on a 7-fold site of Hf, with 6 O at 1.82 to 2.29 Å. One Si lies 0.53 Å from a 7-fold site of Hf, with 4 O at 1.65 to 1.72 Å. Those two atoms are 4.02 Å apart.", "point_group": "C1", "atoms_Å": {"Si#1": "0.000 0.000 0.000", "O#2": "1.271 -1.020 0.254", "O#3": "0.593 1.363 -0.744", "O#4": "-1.073 -0.885 -0.941", "O#5": "0.101 0.573 1.614", "Ti#6": "0.069 -3.069 -2.601"}, "largest_force_left_eV/Å": 0.006}, "electrons_in_r²SCAN": {"net_spin_μB": 0, "least_gap_within_one_spin_at_the_k_point_eV": 3.52, "energies_of_other_net_spins_above_it_unrelaxed_eV": {"2 μB": 3.96}}, "top_of_the_host's_phonon_bands_in_r²SCAN": "820 cm⁻¹, from the force constants of a perfect cell of 144 sites. Those lack the long-range field of the longest longitudinal optical waves, which may lie higher, or in a gap. Without that field a gap among the optical bands can also close, and a mode in it then isn't listed.", "local_modes": [{"r²SCAN_wavenumber_cm⁻¹": 931, "degeneracy": 1, "lies": "14% above the host's phonon bands", "motion": "It mainly stretches O#2–Si#1.", "shares_of_its_kinetic_energy": {"O#2": 0.73, "Si#1": 0.16, "O#5": 0.05}, "moves_for_a_longest_of_1": {"Si#1": "-0.27 0.21 -0.11", "O#2": "0.73 -0.68 0.00", "O#3": "0.01 0.05 -0.04", "O#5": "-0.06 0.13 0.20"}, "changes_of_bonds_with_those_moves": {"Si#1–O#2": 1.34, "Si#1–O#5": 0.28}, "isotopes_in_r²SCAN": [{"change": "³⁰Si in place of ²⁸Si at Si#1", "wavenumber_cm⁻¹": 926, "shift_cm⁻¹": -4.9}, {"change": "¹⁸O in place of ¹⁶O at O#2", "wavenumber_cm⁻¹": 893, "shift_cm⁻¹": -38.0}], "by_method_cm⁻¹": {"r²SCAN": 931, "HSE06": 930, "PBEsol": 894, "RPBE": 905}, "methods'_range_as_%_of_their_mean": 4.0}, {"r²SCAN_wavenumber_cm⁻¹": 859, "degeneracy": 1, "lies": "5% above the host's phonon bands, but so near them that the longest longitudinal optical waves, which the cell lacks, may reach it", "motion": "It mainly stretches O#3–Si#1.", "shares_of_its_kinetic_energy": {"O#3": 0.55, "Si#1": 0.26, "O#5": 0.04}, "moves_for_a_longest_of_1": {"Si#1": "-0.17 -0.48 0.09", "O#3": "0.30 0.79 -0.54", "O#4": "0.10 0.10 0.07", "O#5": "-0.04 0.12 0.23"}, "changes_of_bonds_with_those_moves": {"Si#1–O#2": -0.16, "Si#1–O#3": 1.49, "Si#1–O#4": -0.47, "Si#1–O#5": 0.35}, "isotopes_in_r²SCAN": [{"change": "³⁰Si in place of ²⁸Si at Si#1", "wavenumber_cm⁻¹": 852, "shift_cm⁻¹": -7.3}, {"change": "¹⁸O in place of ¹⁶O at O#3", "wavenumber_cm⁻¹": 836, "shift_cm⁻¹": -23.3}], "by_method_cm⁻¹": {"r²SCAN": 859, "HSE06": 866, "PBEsol": 822, "RPBE": 827}, "methods'_range_as_%_of_their_mean": 5.2}], "light_atoms_in_r²SCAN": [{"atom": "Si#1", "neighbours_Å": {"O#2": 1.649, "O#3": 1.662, "O#4": 1.679, "O#5": 1.716}, "principal_axes": [{"axis": "0.71 -0.07 0.70", "force_constant_eV/Å²": 40.1, "own_wavenumber_cm⁻¹": 624, "quartiles_cm⁻¹": [380, 580, 780]}, {"axis": "-0.12 -0.99 0.02", "force_constant_eV/Å²": 37.7, "own_wavenumber_cm⁻¹": 606, "quartiles_cm⁻¹": [340, 520, 860]}, {"axis": "-0.70 0.10 0.71", "force_constant_eV/Å²": 25.7, "own_wavenumber_cm⁻¹": 500, "quartiles_cm⁻¹": [270, 420, 640]}]}], "bonds_by_method_Å": {"mean from Si#1 to O#2, O#3 and O#4": {"r²SCAN": 1.664, "HSE06": 1.66, "PBEsol": 1.681, "RPBE": 1.682}}, "host_crystal": {"primitive_cell_Å": ["5.1136 0.0000 -0.0068", "0.0000 5.1816 0.0000", "-0.8647 0.0000 5.2237"], "supercell_matrices": {"96 sites": [[0, 0, -2], [2, 0, 1], [-1, -2, 0]]}}, "run_times": ["r²SCAN relaxation, force constants and local modes, in VASP, in the small cell (96 atoms): 5,747 s on 16 vCPUs (Intel Xeon).", "HSE06 relaxation and displacements, in VASP, in the small cell (96 atoms): 5,857 s on 32 vCPUs (Intel Xeon).", "PBEsol relaxation and displacements, in VASP, in the small cell (96 atoms): 1,352 s on 16 vCPUs (AMD EPYC).", "RPBE relaxation and displacements, in VASP, in the small cell (96 atoms): 2,195 s on 16 vCPUs (AMD EPYC).", "r²SCAN single point at another spin, in VASP, in the small cell (96 atoms): 280 s on 32 vCPUs (Intel Xeon)."]}